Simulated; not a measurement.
{"material": "amorphous Si₅₇Al₂₃Mg₂₀ oxide", "family": "silicate, aluminate and oxynitride glasses", "design": {"Al": 23, "Mg": 20, "Sr": 0, "La": 0, "Y": 0, "Sc": 0, "Ta": 0, "Ti": 0, "nitrogen": 0}, "nominal_atomic_percent": {"Si": 21.23, "Al": 8.57, "Mg": 7.45, "O": 62.76}, "method": "One small cell of this glass, which a learned potential quenched from the melt. r²SCAN in the DFT code relaxed the atoms without spin, in a cell whose volume the potential had set, and HSE06 was run on the result. A gap lies between a cell's highest filled and lowest empty levels at Γ, so tail and defect states count. The formation energy is from the elements' crystals and O₂ and N₂ molecules, with no correction. The quench is many orders of magnitude faster than any real melt's, and the glass has no hydrogen or pores, so a deposited film may be denser or lighter. This composition may crystallise or unmix when it is really melted.", "check_against_measurements": "None of these values has been checked against measurements.", "atoms_in_the_cell": {"Al": 6, "Mg": 6, "O": 49, "Si": 17}, "shows_crystalline_order": false, "formation_energy_ev_per_atom": -2.972, "r2scan_gap_ev": 4.966, "hse06_gap_ev": 6.092, "relaxation": {"converged": true, "steps": 5, "energy_change_ev": -0.075, "largest_force_left_ev_per_angstrom": 0.056}, "structure_from_the_learned_potential": {"cubic_cell_side_angstrom": 10.169, "positions_angstrom": {"Al": [[1.038, 4.035, 4.224], [9.299, 1.618, 5.168], [3.804, 0.316, 6.674], [4.677, 8.162, 2.102], [5.275, 1.365, 9.314], [7.319, 1.938, 2.745]], "Mg": [[5.537, 5.423, 4.678], [1.199, 8.65, 7.09], [0.226, 8.498, 9.888], [0.24, 7.047, 3.019], [5.887, 2.045, 5.126], [2.416, 6.163, 5.246]], "O": [[9.822, 7.767, 8.176], [1.903, 9.046, 8.974], [5.351, 3.773, 5.824], [5.561, 2.694, 8.236], [8.411, 8.961, 0.14], [7.723, 9.602, 7.482], [1.814, 7.651, 4.023], [1.374, 2.291, 8.01], [3.394, 4.001, 7.724], [6.399, 8.22, 1.832], [3.932, 8.658, 0.579], [9.961, 5.265, 4.149], [8.251, 3.014, 1.755], [9.445, 2.859, 9.523], [5.51, 5.453, 7.89], [2.831, 2.125, 2.709], [9.61, 0.453, 8.82], [4.5, 1.731, 0.64], [0.407, 6.99, 1.042], [4.377, 4.034, 1.968], [6.012, 7.886, 6.904], [2.666, 9.414, 5.789], [4.377, 6.474, 2.648], [0.645, 5.438, 9.03], [7.769, 2.001, 4.454], [5.545, 2.084, 3.097], [1.66, 4.007, 5.837], [3.929, 7.586, 8.304], [9.645, 10.073, 5.022], [4.011, 9.109, 3.435], [9.288, 2.153, 6.813], [7.226, 9.067, 4.892], [1.569, 10.126, 3.312], [9.261, 5.5, 6.777], [5.495, 0.284, 6.138], [2.558, 5.528, 0.828], [7.634, 0.399, 2.107], [3.216, 1.86, 6.233], [4.234, 6.403, 5.807], [0.302, 4.332, 1.258], [0.446, 1.711, 1.508], [4.163, 0.058, 8.477], [2.363, 4.94, 3.453], [8.889, 8.504, 2.82], [1.448, 6.721, 6.786], [7.382, 5.696, 4.784], [9.341, 7.486, 5.059], [0.515, 2.318, 4.027], [6.846, 0.693, 9.536]], "Si": [[0.187, 6.306, 7.707], [8.76, 8.872, 4.455], [5.008, 3.953, 7.418], [0.969, 5.585, 0.446], [9.635, 2.954, 0.963], [6.607, 9.262, 6.374], [2.358, 3.041, 6.933], [8.866, 5.896, 5.236], [4.316, 2.422, 2.059], [3.472, 8.847, 9.243], [9.961, 1.985, 8.254], [8.078, 10.018, 9.014], [3.392, 5.279, 2.205], [4.867, 6.806, 7.243], [1.362, 1.463, 2.828], [2.568, 9.074, 4.12], [7.731, 9.057, 1.694]]}}, "structure_relaxed_by_dft": {"cubic_cell_side_angstrom": 10.169, "positions_angstrom": {"Al": [[1.051, 4.03, 4.229], [9.29, 1.626, 5.148], [3.816, 0.299, 6.678], [4.674, 8.175, 2.093], [5.281, 1.372, 9.309], [7.325, 1.955, 2.744]], "Mg": [[5.554, 5.453, 4.7], [1.213, 8.619, 7.108], [0.222, 8.465, 9.889], [0.22, 7.019, 3.026], [5.883, 2.06, 5.143], [2.421, 6.178, 5.24]], "O": [[9.84, 7.753, 8.17], [1.891, 9.052, 8.974], [5.332, 3.791, 5.816], [5.555, 2.677, 8.205], [8.435, 8.986, 0.152], [7.716, 9.609, 7.485], [1.806, 7.654, 4.006], [1.376, 2.281, 8.021], [3.386, 4.004, 7.725], [6.392, 8.245, 1.807], [3.91, 8.662, 0.583], [9.974, 5.264, 4.176], [8.262, 3.018, 1.75], [9.437, 2.876, 9.503], [5.502, 5.444, 7.891], [2.837, 2.124, 2.695], [9.6, 0.471, 8.803], [4.521, 1.736, 0.645], [0.417, 6.976, 1.049], [4.392, 4.044, 1.987], [6.003, 7.874, 6.922], [2.669, 9.398, 5.788], [4.346, 6.499, 2.666], [0.669, 5.443, 9.027], [7.761, 2.039, 4.453], [5.551, 2.082, 3.1], [1.653, 3.974, 5.845], [3.893, 7.574, 8.303], [9.619, 10.08, 5.002], [4.005, 9.125, 3.428], [9.301, 2.174, 6.788], [7.215, 9.039, 4.902], [1.563, 10.126, 3.301], [9.267, 5.489, 6.789], [5.501, 0.278, 6.127], [2.563, 5.533, 0.828], [7.653, 0.405, 2.142], [3.222, 1.844, 6.242], [4.234, 6.41, 5.813], [0.31, 4.325, 1.246], [0.453, 1.708, 1.486], [4.168, 0.053, 8.477], [2.363, 4.947, 3.459], [8.863, 8.471, 2.825], [1.455, 6.703, 6.783], [7.4, 5.702, 4.785], [9.361, 7.487, 5.07], [0.512, 2.326, 4.001], [6.851, 0.694, 9.556]], "Si": [[0.196, 6.297, 7.705], [8.747, 8.854, 4.457], [4.997, 3.954, 7.414], [0.98, 5.578, 0.44], [9.634, 2.957, 0.945], [6.594, 9.243, 6.385], [2.368, 3.027, 6.946], [8.873, 5.897, 5.259], [4.327, 2.426, 2.06], [3.466, 8.844, 9.242], [9.96, 2.0, 8.24], [8.076, 10.029, 9.017], [3.39, 5.288, 2.201], [4.85, 6.795, 7.262], [1.367, 1.467, 2.81], [2.562, 9.073, 4.115], [7.73, 9.073, 1.695]]}}, "run_times": ["a learned potential's quench at 7 K/ps in LAMMPS, 4 melts to a run, 4 runs (400 atoms): 3,357 to 4,149 s each on 4 vCPUs (AMD EPYC).", "a learned potential's quench of 6 small cells in LAMMPS (78 atoms): 298 s on 4 vCPUs (AMD EPYC).", "r²SCAN relaxation, 6 runs (78 to 83 atoms): 23 to 121 s each on 16 vCPUs (AMD EPYC, Intel Xeon).", "r²SCAN single point, 6 runs (78 to 83 atoms): 8 to 11 s each on 16 vCPUs (AMD EPYC, Intel Xeon).", "HSE06 single point, 6 runs (78 to 83 atoms): 14 to 24 s each on 16 vCPUs (AMD EPYC)."]}